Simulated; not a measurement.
{"series": "Adsorption of NH3 on monoclinic ZrO₂(-111), beyond DFT", "what_changes": "how the surface is ended", "about": "These values are gathered from the members' own records, and the series may have further members that aren't given here. A pair of members is compared in the methods that have both. The methods disagree on it if two put it in opposite orders, each by more than any stated margin, and it's otherwise too close to tell if one is within that margin. Signs are counted likewise. A percentage is null where the mean size is within the margin. Agreement between methods doesn't show that they're right.", "quantities": [{"quantity": "adsorption energy, in eV", "methods_and_checks": ["Plane-wave PAW DFT, with one adsorbate in a periodic slab's cell. A learned potential proposed the poses, r²SCAN+rVV10 relaxed the best, and the other functionals took its lowest structure, which they relaxed again on metals and left as it was elsewhere, so another form may be lower in them. Each value is for the lowest structure found in which the adsorbate stays whole, counted from the clean slab and the free adsorbate, and is negative for binding. A member that reacted in every start, or in effect in its lowest structure, is missing. Reactions weren't searched for and no barrier was calculated, so a member with no remark on a lower product may be only metastable too. Members can also differ in their cell, as each one's coverage shows, and unlike surfaces in their slab's thickness and in how fully they're ended. The methods beyond DFT are single points on r²SCAN+rVV10's structures. The RPA takes the whole slab and PBEsol's orbitals, and rSE adds renormalised single excitations. A CCSD(T)-corrected value is RPA+rSE's on the slab, or failing that r²SCAN+rVV10's, plus CCSD(T)'s difference from it on a capped cluster."], "members": [{"member": "bare monoclinic ZrO₂(-111)", "note": "0.8 per nm²; N bonded to the surface's Zr at 2.38 Å, hydrogen-bonded; in RPA+rSE its class is unchecked against measurements", "RPA+rSE": -1.33, "RPA": -1.23, "r²SCAN+rVV10": -1.32, "rev-vdW-DF2": -1.21, "RPBE-D3": -1.13, "HSE06-D3": -1.3, "ωB97M-V": -1.34}, {"member": "fluorinated monoclinic ZrO₂(-111), with 18.0 F per nm²", "note": "0.8 per nm²; N bonded to the surface's Zr at 2.39 Å, hydrogen-bonded, with 1 Zr–F bond of the slab opened; counted from a metastable form of the clean slab; in r²SCAN+rVV10 its class is unchecked against measurements; in RPA+rSE its class is unchecked against measurements", "RPA+rSE": -1.3, "RPA": -1.31, "r²SCAN+rVV10": -1.35, "rev-vdW-DF2": -1.2, "RPBE-D3": -1.07, "HSE06-D3": -1.39, "ωB97M-V": -1.37}, {"member": "hydroxylated monoclinic ZrO₂(-111), with 4.5 bridging OH per nm²", "note": "0.8 per nm²; N bonded to the surface's Zr at 2.40 Å, hydrogen-bonded, with 1 Zr–O bond of the slab opened; in r²SCAN+rVV10 its class is unchecked against measurements; in RPA+rSE its class is unchecked against measurements", "RPA+rSE": -1.19, "RPA": -1.17, "r²SCAN+rVV10": -1.26, "rev-vdW-DF2": -1.18, "RPBE-D3": -1.2, "HSE06-D3": -1.32, "ωB97M-V": -1.26}], "agreement": {"margin": 0.05, "all methods": {"on_each_member's_sign": {"agree": 3, "disagree": 0}, "on_each_pair's_order": {"agree": 0, "disagree": 3}}, "RPA against RPA+rSE": {"on_each_member's_sign": {"agree": 3, "disagree": 0}, "on_each_pair's_order": {"agree": 2, "disagree": 0, "too_close_to_tell": 1}, "mean_difference": 0.0367, "mean_absolute_difference_as_percent_of_the_mean_size": 3.4, "mean_absolute_difference_in_changes_between_members_as_percent_of_their_mean_size": 78.6}, "r²SCAN+rVV10 against RPA+rSE": {"on_each_member's_sign": {"agree": 3, "disagree": 0}, "on_each_pair's_order": {"agree": 2, "disagree": 0, "too_close_to_tell": 1}, "mean_difference": -0.0367, "mean_absolute_difference_as_percent_of_the_mean_size": 3.4, "mean_absolute_difference_in_changes_between_members_as_percent_of_their_mean_size": 57.1}, "rev-vdW-DF2 against RPA+rSE": {"on_each_member's_sign": {"agree": 3, "disagree": 0}, "on_each_pair's_order": {"agree": 0, "disagree": 0, "too_close_to_tell": 3}, "mean_difference": 0.0767, "mean_absolute_difference_as_percent_of_the_mean_size": 6.0, "mean_absolute_difference_in_changes_between_members_as_percent_of_their_mean_size": 78.6}, "RPBE-D3 against RPA+rSE": {"on_each_member's_sign": {"agree": 3, "disagree": 0}, "on_each_pair's_order": {"agree": 0, "disagree": 2, "too_close_to_tell": 1}, "mean_difference": 0.14, "mean_absolute_difference_as_percent_of_the_mean_size": 11.5, "mean_absolute_difference_in_changes_between_members_as_percent_of_their_mean_size": 171.4}, "HSE06-D3 against RPA+rSE": {"on_each_member's_sign": {"agree": 3, "disagree": 0}, "on_each_pair's_order": {"agree": 1, "disagree": 0, "too_close_to_tell": 2}, "mean_difference": -0.0633, "mean_absolute_difference_as_percent_of_the_mean_size": 6.5, "mean_absolute_difference_in_changes_between_members_as_percent_of_their_mean_size": 114.3}, "ωB97M-V against RPA+rSE": {"on_each_member's_sign": {"agree": 3, "disagree": 0}, "on_each_pair's_order": {"agree": 2, "disagree": 0, "too_close_to_tell": 1}, "mean_difference": -0.05, "mean_absolute_difference_as_percent_of_the_mean_size": 3.9, "mean_absolute_difference_in_changes_between_members_as_percent_of_their_mean_size": 42.9}}}]}